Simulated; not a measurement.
{"film": "amorphous InGaZnO₄ of low density (5.53 g/cm³)", "defect": "one added O", "series": "Added O atoms in amorphous InGaZnO₄ of low density (5.53 g/cm³), from site to site", "method": "Plane-wave PAW DFT in our DFT code, at the one k-point (¼, ¼, ¼) and at the film's own fixed lattice. r²SCAN found the structures, with the middle of a smooth cutoff at 330 eV in the searches and then at 540 eV. HSE06, DD-PBE0 and HISS are single points at those structures, at 510 eV. DD-PBE0 has 1/ε∞ = 0.292 of exact exchange, by the film's calculated ε∞, and HISS is a double range-separated hybrid. An even number of electrons was relaxed without spin, and then tested for a lower magnetic state in r²SCAN, but in the hybrids only at a peroxide's saddles with a narrow gap. \"HSE06, relaxed\" is no single point, but has each structure converged again in HSE06. At each charge DFT relaxed starting structures about the site. Where a first round of those gave a form of the wanted sort, with an even number of electrons, a learned potential proposed more. The lowest form of that sort was taken, which needn't be the lowest in the cell. Where hops were searched, it then settled, step by step, into any lower minimum that it reaches with its charge kept, either over less than 0.2 eV or, if that minimum is no hop away, by a way no higher than its lowest hop. The film wasn't annealed about it. At −2 the added O is an oxide ion like the rest, and is taken to be the one that is left over when all O are matched to the perfect film's sites by the least movement. At 0 two O are bonded, as a peroxide. The first starts lay within about 3.5 Å of the chosen O, and were followed wherever they relaxed to. The charge −1, which has one hole within 4.2 Å of the added O, was searched from their forms. A single hole counts as trapped if two atoms have at least 0.45 of its spin in r²SCAN, by Hirshfeld's moments. r²SCAN tends to spread a hole, and to distort the film too little about it. It may find none where a hybrid would, and the hybrids' single points may bind one too weakly. That, or a missed form, would make the correlation energy U too low. So a hole was also relaxed in HSE06 directly, with the metals pushed back from one O near the defect, and the spin set there. It began from r²SCAN's lowest minimum, or from the form with no hole, and r²SCAN's starts may include its result. In \"HSE06, relaxed\", levels and comparisons between sites take the lower of the two forms, unless that hole went over 4.2 Å away. Where it's over 0.1 eV the lower, those comparisons leave out the other methods' values that involve this charge, as a film's means always do. They leave out those values in every method where HSE06's hole didn't stay at the defect, and r²SCAN's lies over 0.2 eV above one that spread or went elsewhere. A hop moves the defect by over 1.5 Å, or changes which anions are bonded to each other. It keeps its charge all the way, and in r²SCAN has a barrier back of at least 0.15 eV. Ways on which the charge leaves for a band weren't aimed at, and don't count. An oxide ion often moves by pushing on the next, so any O within 3 Å of it may make that move. But where the spare's own place moves no more than 1.5 Å, it's called a rearrangement, and isn't ranked among the ion's hops. A peroxide's paths were searched without spin, so a lower one on which its two holes part would be missed. A hop's barrier is r²SCAN's highest saddle over the start, with no zero-point energy or correction for images. Where it has several, those within 0.1 eV of that one were tested too, and some lower ones, as where its prefactor is large. So was every saddle at which a peroxide's bond is over 1.6 Å long, or shared with a third O, as the hybrids raise those. Its rate adds the waiting time over any of them that lengthens the wait by a quarter or more in some method. An untested one may still be the slowest. A rate is along that one way, and counts no time in any minimum but the start. A hop's end may fall further. A single hop may be undone, so these aren't the activation energies of diffusion. Climbing-image nudged elastic bands (NEBs) ran towards the likeliest neighbouring minima. A saddle was sought at each hump, and any that converged was relaxed down both sides, until saddles, or NEBs with no hump, joined the two ends, or a few rounds had run. The lowest hops found are given, with each sort of end in turn. Rates are from harmonic transition-state theory with quantum modes and no thermal expansion, times Skodje and Truhlar's tunnelling factor for a parabolic barrier. A prefactor is one saddle's rate divided by exp(−barrier/kT), so it includes the zero-point energy, which the barrier leaves out. Every method's rate has r²SCAN's prefactor, in which any other mode within 15 cm⁻¹ of zero counts as 15. The modes are the whole cell's, at the lower cutoff. Structures and charges are r²SCAN's. A way that was still unjoined after a few rounds of NEBs was dropped, unless those put it under every joined hop, in which case more were run. In, Ga and Zn count as bonded to O, F or N within 2.65, 2.35 and 2.5 Å, and to Cl within 0.35 more. Two anions are bonded within 2.1 Å, or 2.3 with Cl. A metal's count of O leaves out an added O₂. Its bond to O is broken or made if it passes that length by 0.15 Å on both sides.", "film's_making": "The film is modelled by 8 cubic, periodic and stoichiometric cells of 168 atoms, with no surface and no hydrogen of their own. A learned potential cooled each from a melt, at 10 K/ps from 1,900 to 700 K, in a swollen box that it then released, which left it less dense, with wider voids. r²SCAN relaxed the cells to zero pressure, though a cube keeps a shear stress of about 1 GPa, and aged them: it put a vacancy (neutral, and +2) or a proton at each O, or a hydride beside each metal atom, relaxed, undid that and relaxed again, and kept any form that was over 0.04 eV lower with no O–O or metal–metal bond. A wider search can still find lower ones. A sputtered or ALD film isn't made so, and its structure may differ.", "known_errors": "At 14 sites of seven such defects in two compositions, r²SCAN's search was repeated with about twice the starts and paths. Two, of F and Cl in an O's place, found lower starts and hadn't ended. Of the others' 14 lowest barriers, eight stayed within 0.05 eV, and six fell, by 3 to 23%, so a lower hop is often missed. Converged again in cells four times as large, in r²SCAN at the lower cutoff, 13 barriers moved by 0.06 eV (root mean square; 4% of their mean), and one of them by about 20%. Another, which moves 26 atoms, didn't converge there. At the same structures, 94 r²SCAN barriers, none of them O₂'s, differed in VASP by 0.05 eV (root mean square; 4% of their mean), and the oxide ion's by 9%. Against the RPA at the same structures, 131 barriers of F, Cl, N₂ and the oxide ion differed by 8% in r²SCAN, 4% in HSE06, 5% in DD-PBE0 and 14% in HISS (root mean squares, over their mean of 1.3 eV). But 31 of a peroxide were on average 5% under the RPA's in r²SCAN, and 28% over it in HSE06, 33% in DD-PBE0 and 55% in HISS. These defects' prefactors weren't tested, and nor was the harmonic approximation.", "lab_check": "We know of no measured barrier or rate that is surely this defect's, so these values are unchecked.", "cell": {"atoms": "In24 Ga24 Zn24 O96", "side_Å": 13.16, "film's_density_g/cm³": 5.53}, "site": "cell 4, site 86, an O that was chosen at random, apart from its cell's others", "charges": [{"charge": "−2", "start": {"it_is": "an oxide ion", "its_anions": [{"atom": "O", "its_metals_(and_how_many_O_each_has)": "Ga at 1.84 Å (4 O), Zn at 1.97 Å (4 O), In at 2.18 Å (6 O), Zn at 2.28 Å (5 O)", "Bader_charge_e": -1.31}]}, "other_charges'_lowest_forms,_with_electrons_at_the_conduction_edge": {"0": {"away_Å": 6.3, "over_this_start,_with_that_move_but_no_barrier_eV": {"r²SCAN": 1.9, "HSE06": 2.27, "DD-PBE0": 3.21, "HISS": 3.07}}, "−1": {"away_Å": 0.1, "over_this_start,_with_that_move_but_no_barrier_eV": {"r²SCAN": 0.57, "HSE06": 1.19, "DD-PBE0": 1.74, "HISS": 1.77}}}, "search": "43 relaxations at neighbouring places, 35 NEBs and 38 saddles, some of which may be the same", "hops": [{"hop": "the spare oxide ion moves on", "the_spare's_place_moves,_whichever_O_takes_it,_by_Å": 4.56, "saddles_on_the_way": 5, "film's_change": {"furthest_move": "Zn by 3.07 Å", "move_over_0.5_Å": "4 Zn, 8 O, 3 Ga and 1 In", "bonds_broken": "2 In–O, 3 Ga–O and 6 Zn–O", "bonds_made": "3 In–O, 4 Ga–O and 5 Zn–O"}, "saddle": {"its_unstable_mode_moves_most": "Zn", "moving_O's_metals": "Ga at 1.83 Å (4 O), In at 1.97 Å (5 O)", "atoms_within_3.5_Å_of_the_moving_O_xyz": "O 0.00 0.00 0.00; Ga -0.86 0.10 1.62; In -1.06 -0.42 -1.61; Zn 2.03 0.48 1.47; O 0.46 1.03 2.56; O -0.69 -1.66 2.21; O 2.43 1.52 -0.05; O 0.84 0.18 -2.78; O -2.38 1.20 1.28; Ga 2.12 1.18 -1.76; O 1.62 -2.98 0.46; O -3.28 -0.57 -1.01; O -0.94 2.88 -1.73", "imaginary_wavenumber_cm⁻¹": 65}, "end": {"it_is": "an oxide ion", "its_anions": [{"atom": "O", "its_metals_(and_how_many_O_each_has)": "Ga at 1.89 Å (4 O), Ga at 1.90 Å (4 O), In at 2.08 Å (5 O)", "Bader_charge_e": -1.3}]}, "end_over_the_start_eV": {"r²SCAN": 1.34, "HSE06": 1.5, "DD-PBE0": 1.6, "HISS": 1.84}, "barrier_eV": {"r²SCAN": 1.57, "HSE06": 1.73, "DD-PBE0": 1.84, "HISS": 2.14}, "barrier's_range_across_methods": {"eV": 0.58, "percent_of_their_mean": 32}, "zero-point_change_eV": -0.1, "other_saddles_that_slow_it": [{"over_r²SCAN's_highest_eV": {"r²SCAN": -0.01, "HSE06": -0.05, "DD-PBE0": -0.12, "HISS": -0.29}, "imaginary_wavenumber_cm⁻¹": 138, "zero-point_change_eV": -0.02, "prefactor_THz": {"100 °C": 2.9, "250 °C": 2.6, "400 °C": 2.4}}, {"over_r²SCAN's_highest_eV": {"r²SCAN": -0.04, "HSE06": -0.04, "DD-PBE0": -0.05, "HISS": -0.06}, "imaginary_wavenumber_cm⁻¹": 71, "zero-point_change_eV": -0.08, "prefactor_THz": {"100 °C": 7.3, "250 °C": 4.7, "400 °C": 3.8}}], "rates": {"100 °C": {"prefactor_THz": 83.0, "log10_of_the_rate_per_second": {"r²SCAN": -8.6, "HSE06": -10.5, "DD-PBE0": -11.6, "HISS": -15.4}, "range_in_decades": 6.8}, "250 °C": {"prefactor_THz": 52.0, "log10_of_the_rate_per_second": {"r²SCAN": -2.7, "HSE06": -4.1, "DD-PBE0": -4.8, "HISS": -7.5}, "range_in_decades": 4.8}, "400 °C": {"prefactor_THz": 43.0, "log10_of_the_rate_per_second": {"r²SCAN": 0.6, "HSE06": -0.5, "DD-PBE0": -1.1, "HISS": -3.1}, "range_in_decades": 3.7}}, "notes": ["Its rates count the other saddles given too, while the barrier and the prefactor beside them are those of r²SCAN's highest alone. A height over it is from single points at both saddles, as the search left them, with spin tested only at a narrow gap.", "Much of the cell rearranges on the way, so its barrier and prefactor may depend strongly on the cell's size."]}, {"hop": "the spare oxide ion moves on", "the_spare's_place_moves,_whichever_O_takes_it,_by_Å": 5.87, "saddles_on_the_way": 6, "film's_change": {"furthest_move": "Zn by 2.95 Å", "move_over_0.5_Å": "5 Zn, 8 O, 2 Ga and 1 In", "bonds_broken": "3 In–O, 3 Ga–O and 9 Zn–O", "bonds_made": "2 In–O, 3 Ga–O and 10 Zn–O"}, "saddle": {"its_unstable_mode_moves_most": "Ga", "moving_O's_metals": "Ga at 1.92 Å (4 O), Zn at 1.96 Å (4 O), Zn at 2.03 Å (5 O)", "atoms_within_3.5_Å_of_the_moving_O_xyz": "O 0.00 0.00 0.00; Ga -0.05 1.14 -1.54; Zn -1.79 -0.73 -0.30; Zn 0.46 1.76 0.91; Ga 1.19 -0.81 1.93; O 2.03 0.81 1.68; O 1.29 2.30 -1.05; O -0.13 -2.15 1.86; O -1.64 2.06 -1.25; O -2.49 -0.31 1.51; O -0.01 -0.03 -2.93; O -1.27 -2.44 -1.27; O -0.89 2.21 2.22; In 0.57 -2.32 -2.40; Zn 3.38 -0.08 0.45; O 2.68 -1.75 1.39", "imaginary_wavenumber_cm⁻¹": 124}, "end": {"it_is": "an oxide ion", "its_anions": [{"atom": "O", "its_metals_(and_how_many_O_each_has)": "Zn at 1.84 Å (4 O), Zn at 1.89 Å (5 O), Zn at 1.91 Å (5 O)", "Bader_charge_e": -1.27}]}, "end_over_the_start_eV": {"r²SCAN": 1.24, "HSE06": 1.32, "DD-PBE0": 1.34, "HISS": 1.38}, "barrier_eV": {"r²SCAN": 1.78, "HSE06": 2.07, "DD-PBE0": 2.16, "HISS": 2.44}, "barrier's_range_across_methods": {"eV": 0.66, "percent_of_their_mean": 31}, "zero-point_change_eV": -0.1, "rates": {"100 °C": {"prefactor_THz": 7.8, "log10_of_the_rate_per_second": {"r²SCAN": -11.2, "HSE06": -15.0, "DD-PBE0": -16.2, "HISS": -20.1}, "range_in_decades": 8.9}, "250 °C": {"prefactor_THz": 4.6, "log10_of_the_rate_per_second": {"r²SCAN": -4.5, "HSE06": -7.2, "DD-PBE0": -8.1, "HISS": -10.9}, "range_in_decades": 6.3}, "400 °C": {"prefactor_THz": 3.6, "log10_of_the_rate_per_second": {"r²SCAN": -0.8, "HSE06": -2.9, "DD-PBE0": -3.6, "HISS": -5.7}, "range_in_decades": 4.9}}, "notes": ["Much of the cell rearranges on the way, so its barrier and prefactor may depend strongly on the cell's size."]}], "barriers_of_the_other_hops_that_were_found,_in_r²SCAN_at_the_lower_cutoff_eV": [1.97, 2.06, 2.17, 2.67], "notes": ["While its hops were searched, it settled 0.18 eV under the first search's lowest form, in r²SCAN, and they start from there.", "r²SCAN's search also met a minimum 0.81 eV under the start, with the defect 6.9 Å away and 35 of the atoms moved by over 0.5 Å. That may be a gain of the film's own.", "In r²SCAN, HSE06, DD-PBE0 and HISS, another charge's lowest form lies under the top of every hop that was found, so it may sooner change its charge. Doing so in place may take more.", "At the start, relaxing in HSE06 led to another structure, with a move of 0.5 Å, so that has no value."]}, {"charge": "0", "start": {"it_is": "a peroxide ion", "bonds": ["O–O at 1.495 Å"], "its_anions": [{"atom": "O", "its_metals_(and_how_many_O_each_has)": "Zn at 2.00 Å (4 O), Ga at 2.05 Å (5 O), In at 2.38 Å (5 O)", "Bader_charge_e": -0.74}, {"atom": "O", "its_metals_(and_how_many_O_each_has)": "Zn at 1.97 Å (4 O), Zn at 2.11 Å (5 O)", "Bader_charge_e": -0.69}]}, "other_charges'_lowest_forms,_with_electrons_at_the_conduction_edge": {"−1": {"away_Å": 6.3, "over_this_start,_with_that_move_but_no_barrier_eV": {"r²SCAN": -1.32, "HSE06": -1.08, "DD-PBE0": -1.47, "HISS": -1.3, "HSE06, relaxed": -1.1}}, "−2": {"away_Å": 6.3, "over_this_start,_with_that_move_but_no_barrier_eV": {"r²SCAN": -1.9, "HSE06": -2.27, "DD-PBE0": -3.21, "HISS": -3.07}}}, "search": "36 relaxations at neighbouring places, 15 NEBs and 22 saddles, some of which may be the same", "hops": [{"hop": "the O–O bond passes to another pair of O", "saddles_on_the_way": 1, "film's_change": {"furthest_move": "O by 1.81 Å", "move_over_0.5_Å": "3 O and 1 Ga", "bonds_broken": "3 Ga–O and 2 Zn–O", "bonds_made": "1 In–O and 1 Ga–O"}, "saddle": {"its_unstable_mode_moves_most": "O", "bonds": ["O–O at 1.823 Å"], "its_anions": [{"atom": "O", "its_metals_(and_how_many_O_each_has)": "Ga at 1.94 Å (5 O), Zn at 2.11 Å (4 O), In at 2.26 Å (5 O)", "Bader_charge_e": -0.73}, {"atom": "O", "its_metals_(and_how_many_O_each_has)": "Ga at 1.86 Å (4 O), Ga at 1.88 Å (5 O)", "Bader_charge_e": -0.94}], "moving_O's_metals": "Ga at 1.94 Å (5 O), Zn at 2.11 Å (4 O), In at 2.26 Å (5 O)", "atoms_within_3.5_Å_of_the_moving_O_xyz": "O 0.00 0.00 0.00; O 0.43 0.53 -1.69; Ga 1.42 -0.89 -0.97; Zn 0.71 0.67 1.87; O 0.12 -1.13 1.82; In -1.97 0.97 0.54; O -2.47 0.35 -1.41; O 2.86 -0.19 -0.11; O -0.80 1.89 2.06; Ga -1.17 0.64 -2.64; O 0.95 -2.70 -0.93; Zn -1.62 -1.59 2.46; O -2.92 -0.49 1.59; O 2.29 1.66 2.00", "imaginary_wavenumber_cm⁻¹": 267}, "end": {"it_is": "a peroxide ion", "bonds": ["O–O at 1.498 Å"], "its_anions": [{"atom": "O", "its_metals_(and_how_many_O_each_has)": "In at 2.20 Å (5 O), Zn at 2.23 Å (4 O)", "Bader_charge_e": -0.66}, {"atom": "O", "its_metals_(and_how_many_O_each_has)": "Ga at 1.90 Å (4 O), Ga at 1.93 Å (4 O)", "Bader_charge_e": -0.77}]}, "end_over_the_start_eV": {"r²SCAN": 0.11, "HSE06": 0.05, "DD-PBE0": 0.05, "HISS": 0.0, "HSE06, relaxed": 0.05}, "barrier_eV": {"r²SCAN": 1.17, "HSE06": 1.56, "DD-PBE0": 1.65, "HISS": 1.84, "HSE06, relaxed": 1.57}, "barrier's_range_across_methods": {"eV": 0.67, "percent_of_their_mean": 43}, "zero-point_change_eV": -0.03, "rates": {"100 °C": {"prefactor_THz": 37.0, "log10_of_the_rate_per_second": {"r²SCAN": -2.2, "HSE06": -7.5, "DD-PBE0": -8.7, "HISS": -11.3, "HSE06, relaxed": -7.6}, "range_in_decades": 9.1}, "250 °C": {"prefactor_THz": 34.0, "log10_of_the_rate_per_second": {"r²SCAN": 2.3, "HSE06": -1.5, "DD-PBE0": -2.3, "HISS": -4.2, "HSE06, relaxed": -1.6}, "range_in_decades": 6.5}, "400 °C": {"prefactor_THz": 33.0, "log10_of_the_rate_per_second": {"r²SCAN": 4.8, "HSE06": 1.8, "DD-PBE0": 1.2, "HISS": -0.3, "HSE06, relaxed": 1.8}, "range_in_decades": 5.0}}}], "barriers_of_the_other_hops_that_were_found,_in_r²SCAN_at_the_lower_cutoff_eV": [1.4, 1.69, 1.85, 1.85, 1.86, 1.92, 2.12], "notes": ["r²SCAN's search also met a minimum 0.47 eV under the start, with the defect 3.7 Å away and 26 of the atoms moved by over 0.5 Å. That may be a gain of the film's own.", "In r²SCAN, HSE06, DD-PBE0, HISS and relaxed HSE06, another charge's lowest form lies under the top of every hop that was found, so it may sooner change its charge in a film that has free electrons. Doing so in place may take more."]}], "note_on_the_runs": "A run of rough relaxations has up to four, with the time of all and the steps of the longest.", "run_times": ["rough r²SCAN relaxations of a search, in our DFT code, 21 runs (169 atoms): 331 to 1,672 s each on 4 vCPUs (AMD EPYC, Intel Xeon).", "rough r²SCAN bands, with their saddles and descents, in our DFT code, 50 runs (169 atoms): 257 to 5,711 s each on 4 vCPUs (AMD EPYC, AMD EPYC 9755, Intel Xeon).", "r²SCAN saddle search and single point, in our DFT code, 3 runs (169 atoms): 236 to 382 s each on 8 vCPUs (AMD EPYC).", "single points in HSE06, DD-PBE0, HISS, with the search for lower states, in our DFT code, 6 runs (169 atoms): 39 to 50 s each on one H100.", "HSE06 saddle search and single point, in our DFT code, 3 runs (169 atoms): 32 to 35 s each on one H100.", "r²SCAN relaxation and single point, in our DFT code, 3 runs (169 atoms): 245 to 373 s each on 8 vCPUs (AMD EPYC, Intel Xeon).", "HSE06 relaxation and single point, in our DFT code, 3 runs (169 atoms): 23 to 25 s each on one H100.", "the whole cell's rough r²SCAN force constants, by finite differences, in our DFT code, 8 runs (169 atoms): 177 to 238 s each on one H100.", "single points in r²SCAN, HSE06, DD-PBE0, HISS, with the search for lower states, in our DFT code, 4 runs (169 atoms): 41 to 60 s each on one H100."]}